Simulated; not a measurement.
{"series": "Thermal ALD on Mo(110) from MoF6", "what_changes": "the co-reactant", "about": "These values are gathered from the members' own records, and the series may have further members that aren't given here. A pair of members is compared in the methods that have both. The methods disagree on it if two put it in opposite orders, each by more than any stated margin, and it's otherwise too close to tell if one is within that margin. Signs are counted likewise. A percentage is null where the mean size is within the margin. Agreement between methods doesn't show that they're right.", "quantities": [{"quantity": "the lowest temperature at which the film grows, limited or not, in K", "methods_and_checks": ["Our own mean-field simulations of thermal ALD on one face of the film, every 25 °C from 50 to 650 °C, with rate constants from plane-wave DFT: rev-vdW-DF2's structures and vibrations, and each functional's single points. Doses are 10 Pa of the precursor for 2 s and 100 Pa of each co-reactant for 10 s. optB88-vdW is close kin to rev-vdW-DF2, and RPBE has no dispersion, which can give a molecule a false barrier to landing. The model has only the film's own surface and buries free carbon only where a quantity says so, so it can miss the decomposition that ends a real window. It assumes that by-products never return, so that an uphill cycle can run, that a dose of Si or B limits itself, and that just one layer of a compound film can react in a cycle, and mixes freely. It also assumes that H and a co-reactant's own species don't crowd the precursor's, though in DFT's layers they do. Many windows rest on that, so a note gives rev-vdW-DF2's value with shared crowding where it differs. Each cycle has its own list of steps, whose choice can change a carbon-bearing precursor's growth hundreds of times, and decide whether there is any. A full layer can jam, since a step's products need their whole size in it, which can give a false lack of growth. Growth can be very sensitive to those sizes: making one residue 7% smaller cut one cycle's a hundredfold, and giving fragments that differ only in H their own sizes, in place of one, moved some onsets by over 200 K, in several functionals alike. Growth counts as the film's where it's near its composition, the precursor doesn't go on depositing with its residues, and no one foreign solid stays favoured, with over one atom a nm² of its foreign elements on the face, through all the doses (in unlimited growth, the precursor's) of the last cycle, or of most of the last ones where they swing. One usually is after some dose, so a real film may be impure. Growth doesn't count as self-limited where a longer dose of the precursor, or of a co-reactant with Al or Zn, was found to raise the deposit steeply, to several layers. All four functionals put every checked deposition from a halide, a carbonyl or RuO4 too far uphill, by about half of its enthalpy's mean size, so a lack of growth, or etching, may be false even where they agree. This model missed our pass mark against published processes (70% of each outcome right, and temperatures within 50 K, better than guessing their median and 75% in order). So did an earlier version, whose cases guided its changes. It ran at its own doses, on flat faces, and is fitted to no case, but wasn't built blind to any. Growth counted, self-limited or not, at any temperature that the paper tried, unless one foreign solid stayed favoured. The figures are rev-vdW-DF2's. Its new cases are too few for a pass. Of 6 processes that grew the metal, it grew it in 3, but all of those are just old cases with one more dose. In 6 that grew an oxide or a nitride, it grew no metal, but nothing else either. For 7 precursors, its temperatures of decomposition were a mean 219 K from the published ones (42% of the absolute temperature; +162 K with its sign), or 120 K (23%; +40 K) if their carbon can become graphite, against 85 K for guessing their median. Many of the published ones are only upper bounds, and one is disputed. On the old cases, which are no test of the changes, it grew the metal in 19 of the 24 that did (RPBE in 4, and rev-vdW-DF2 in 2 if every adsorbate crowds every other), and wrongly in 3 of the 11 that didn't. It was off by 78 K (16%; +58 K) in 18 lowest reported temperatures of growth, against 47 K for guessing, and by 267 K (50%; +255 K) in 8 of decomposition, or 126 K (24%; +37 K) with graphite, against 86 K. Temperatures outside 50 to 650 °C count as those ends, and without graphite 9 of the 15 precursors didn't decompose below 650 °C. Most of the processes that grew the metal burn the ligands of Ru, Rh or Ir, and none confirms the model's growth from a chloride, or of a silicide or an aluminide. The model also missed our pass mark on published processes for Co, Cu, Ni, Pt, W and four nitrides, with no silicide or aluminide among them. They were listed beforehand, but the model was then changed after runs on closely related cycles, and a few weren't calculated. In rev-vdW-DF2 it grew the metal in 13 of 15 that did (7 if every adsorbate crowds every other, and 4 in RPBE), though two of those were only a Cu precursor's own decomposition. The count stayed at 13 until more of nitrogen's steps were added, which made it 14, but that came after these results had been seen, so the gain is no test. It grew the metal in just 2 of 12 more that had been set aside as poorer tests. It grew a conducting nitride in 2 of 10 that did, and only from 450 °C. Of 28 that gave an oxide, another nitride or nothing, it wrongly grew the conductor in 11 (4 with that crowding), and nothing in 14. With O₂ or O₃ as the only co-reactant, all 12 processes of Co, Cu, Ni and W really gave oxides, but it gave the metal in 7. It was off by a mean 122 K (23% of the absolute temperature; +89 K with its sign) in 11 lowest reported temperatures of growth, most of all on the nitrides, against 79 K for guessing their median. In 11 temperatures of decomposition, many only bounds and none on Cu or Ni, it was off by 264 K (51%; +264 K), or 135 K (26%; +84 K) with graphite, against 66 K. Those figures count as 650 °C the 2 that didn't grow below that, and the 7 that didn't decompose (1 with graphite)."], "members": [{"member": "(CH3)2NNH2", "note": "None up to 923 K in rev-vdW-DF2, r²SCAN+rVV10, optB88-vdW and RPBE."}, {"member": "(CH3)3CNH2", "note": "None up to 923 K in rev-vdW-DF2, r²SCAN+rVV10, optB88-vdW and RPBE."}, {"member": "Al(CH3)3", "note": "None up to 923 K in rev-vdW-DF2, r²SCAN+rVV10, optB88-vdW and RPBE."}, {"member": "AlH3(N(CH3)3)", "note": "None up to 923 K in rev-vdW-DF2, r²SCAN+rVV10, optB88-vdW and RPBE. The cycles already deposit from 323 K in rev-vdW-DF2 (solid AlF3) and 448 K in RPBE (solid AlF3), and only the favouring of that solid keeps this from counting. How much of it would form wasn't calculated. No calculated solid limits how fast AlHF2 can leave, so that volatility is assumed. AlF or AlF3 leaves as fast as its vapour pressure in the model allows at 275 to 450 °C in rev-vdW-DF2; 425 to 650 °C in r²SCAN+rVV10; 250 to 375 and 425 to 525 °C in optB88-vdW; 175 to 225 °C in RPBE. That rate is an upper bound, and the pressure can be several powers of ten off, so any etching, onset or end of growth there is unsure. At 50 to 75 and 275 to 300 °C in rev-vdW-DF2; 275 °C in optB88-vdW; 200 °C in RPBE the cycles don't settle, but swing, and their mean is given. Such swings need the model's uniform layer, and may not be real."}, {"member": "B2H6", "note": "With shared crowding, 823 K. The cycles already deposit from 348 K in rev-vdW-DF2 (solid MoB), 323 K in r²SCAN+rVV10 (solid MoB), 348 K in optB88-vdW (solid MoB) and 498 K in RPBE (solid MoB), and only the favouring of that solid keeps this from counting. How much of it would form wasn't calculated. At 325 °C rev-vdW-DF2 favours solid MoF3 after MoF6, by 0.06 eV an atom; and B after B2H6, by 2.30 eV an atom. The model keeps such atoms on top, for another dose to remove, so a real film may be less pure, or that solid. MoF4 or MoF5 leaves as fast as its vapour pressure in the model allows at 50 to 75 and 200 °C in r²SCAN+rVV10. That rate is an upper bound, and the pressure can be several powers of ten off, so any etching, onset or end of growth there is unsure. ", "rev-vdW-DF2": 523.0, "r²SCAN+rVV10": 348.0, "optB88-vdW": 373.0, "RPBE": 523.0}, {"member": "CH3CH(CH3)OH", "note": "None up to 923 K in rev-vdW-DF2, r²SCAN+rVV10, optB88-vdW and RPBE."}, {"member": "CH3CH2I and then H2", "note": "With shared crowding, 548 K. At 325 °C rev-vdW-DF2 favours solid MoF3 after MoF6, by 0.07 eV an atom; and MoF3 after CH3CH2I, by 0.05 eV an atom. The model keeps such atoms on top, for another dose to remove, so a real film may be less pure, or that solid.", "rev-vdW-DF2": 523.0, "r²SCAN+rVV10": 573.0, "optB88-vdW": 548.0, "RPBE": 498.0}, {"member": "CH3CH2OH", "note": "None up to 923 K in rev-vdW-DF2, r²SCAN+rVV10, optB88-vdW and RPBE."}, {"member": "CH3OH", "note": "None up to 923 K in rev-vdW-DF2, r²SCAN+rVV10, optB88-vdW and RPBE. The cycles already deposit from 823 K in rev-vdW-DF2 (solid C), 923 K in r²SCAN+rVV10 (solid MoC) and 823 K in optB88-vdW (solid C), and only the favouring of that solid keeps this from counting. How much of it would form wasn't calculated."}, {"member": "H2", "note": "With shared crowding, 548 K. At 325 °C rev-vdW-DF2 favours solid MoF3 after MoF6, by 0.07 eV an atom. The model keeps such atoms on top, for another dose to remove, so a real film may be less pure, or that solid.", "rev-vdW-DF2": 523.0, "r²SCAN+rVV10": 573.0, "optB88-vdW": 548.0, "RPBE": 498.0}, {"member": "H2O", "note": "None up to 923 K in rev-vdW-DF2, r²SCAN+rVV10, optB88-vdW and RPBE. Near or below the simulated amounts of O*, DFT's layers rebuild the face or react, so their saturation is unsure, and a real face may go on reacting."}, {"member": "HCHO", "note": "None up to 923 K in rev-vdW-DF2, r²SCAN+rVV10, optB88-vdW and RPBE. Near or below the simulated amounts of O*, DFT's layers rebuild the face or react, so their saturation is unsure, and a real face may go on reacting."}, {"member": "HCOOH", "note": "None up to 923 K in rev-vdW-DF2, r²SCAN+rVV10, optB88-vdW and RPBE. Near or below the simulated amounts of O*, DFT's layers rebuild the face or react, so their saturation is unsure, and a real face may go on reacting."}, {"member": "HI and then H2", "note": "With shared crowding, 698 K. At 325 °C rev-vdW-DF2 favours solid MoF3 after MoF6, by 0.07 eV an atom. The model keeps such atoms on top, for another dose to remove, so a real film may be less pure, or that solid.", "rev-vdW-DF2": 523.0, "r²SCAN+rVV10": 573.0, "optB88-vdW": 548.0, "RPBE": 498.0}, {"member": "N2H4", "note": "None up to 923 K in RPBE. With shared crowding, none. The cycles already deposit from 723 K in rev-vdW-DF2 (solid Mo2N), and only the favouring of that solid keeps this from counting. How much of it would form wasn't calculated. Up to 400 °C the film is etched as MoF4 in only some functionals (325 to 400 °C in RPBE), so that may be their error. Near or below the simulated amounts of NH* and N*, DFT's layers rebuild the face or react, so their saturation is unsure, and a real face may go on reacting.", "rev-vdW-DF2": 748.0, "r²SCAN+rVV10": 798.0, "optB88-vdW": 773.0}, {"member": "NH3", "note": "None up to 923 K in RPBE. With shared crowding, none. At 475 °C rev-vdW-DF2 favours solid MoN after NH3, by 0.17 eV an atom. The model keeps such atoms on top, for another dose to remove, so a real film may be less pure, or that solid. Up to 400 °C the film is etched as MoF4 in only some functionals (350 to 400 °C in RPBE), so that may be their error.", "rev-vdW-DF2": 748.0, "r²SCAN+rVV10": 823.0, "optB88-vdW": 773.0}, {"member": "NH3 and then H2", "note": "With shared crowding, 548 K. The cycles already deposit from 523 K in rev-vdW-DF2 (solid MoN), 573 K in r²SCAN+rVV10 (solid MoN) and 548 K in optB88-vdW (solid MoN), and only the favouring of that solid keeps this from counting. How much of it would form wasn't calculated.", "rev-vdW-DF2": 723.0, "r²SCAN+rVV10": 748.0, "optB88-vdW": 723.0, "RPBE": 498.0}, {"member": "Si2H6", "note": "Perhaps lower in optB88-vdW and RPBE. With shared crowding, none. The cycles already deposit from 323 K in rev-vdW-DF2 (solid Mo3Si) and 323 K in r²SCAN+rVV10 (solid Mo5Si3), and only the favouring of that solid keeps this from counting. How much of it would form wasn't calculated. At 250 °C rev-vdW-DF2 favours solid MoSi2 after Si2H6, by 0.51 eV an atom. The model keeps such atoms on top, for another dose to remove, so a real film may be less pure, or that solid. MoF5 leaves as fast as its vapour pressure in the model allows at 50 to 75 °C in r²SCAN+rVV10. That rate is an upper bound, and the pressure can be several powers of ten off, so any etching, onset or end of growth there is unsure. ", "rev-vdW-DF2": 348.0, "r²SCAN+rVV10": 398.0, "optB88-vdW": 323.0, "RPBE": 323.0}, {"member": "SiH(CH3)3", "note": "None up to 923 K in rev-vdW-DF2, r²SCAN+rVV10, optB88-vdW and RPBE. The cycles already deposit from 323 K in r²SCAN+rVV10 (solid C), and only the favouring of that solid keeps this from counting. How much of it would form wasn't calculated. MoF5 leaves as fast as its vapour pressure in the model allows at 50 °C in r²SCAN+rVV10. That rate is an upper bound, and the pressure can be several powers of ten off, so any etching, onset or end of growth there is unsure."}, {"member": "SiH4", "note": "With shared crowding, none. The cycles already deposit from 323 K in rev-vdW-DF2 (solid MoSi2), 323 K in optB88-vdW (solid Mo5Si3) and 323 K in RPBE (solid Mo3Si), and only the favouring of that solid keeps this from counting. How much of it would form wasn't calculated. At 250 °C rev-vdW-DF2 favours solid Si after SiH4, by 2.54 eV an atom. The model keeps such atoms on top, for another dose to remove, so a real film may be less pure, or that solid. MoF5 leaves as fast as its vapour pressure in the model allows at 50 to 75 °C in r²SCAN+rVV10. That rate is an upper bound, and the pressure can be several powers of ten off, so any etching, onset or end of growth there is unsure. At 50 °C in RPBE the cycles don't settle, but swing, and their mean is given. Such swings need the model's uniform layer, and may not be real.", "rev-vdW-DF2": 348.0, "r²SCAN+rVV10": 398.0, "optB88-vdW": 348.0, "RPBE": 348.0}, {"member": "Zn(C2H5)2", "note": "None up to 923 K in rev-vdW-DF2, r²SCAN+rVV10, optB88-vdW and RPBE. Zn leaves as fast as its vapour pressure in the model allows at 200 °C in r²SCAN+rVV10. That rate is an upper bound, and the pressure can be several powers of ten off, so any etching, onset or end of growth there is unsure."}, {"member": "chd", "note": "None up to 923 K in rev-vdW-DF2, r²SCAN+rVV10, optB88-vdW and RPBE."}], "agreement": {"margin": 25.0, "all methods but RPBE": {"on_each_member's_sign": {"agree": 9, "disagree": 0}, "on_each_pair's_order": {"agree": 24, "disagree": 2, "too_close_to_tell": 10}}, "all methods": {"on_each_member's_sign": {"agree": 9, "disagree": 0}, "on_each_pair's_order": {"agree": 20, "disagree": 2, "too_close_to_tell": 14}}, "r²SCAN+rVV10 against rev-vdW-DF2": {"on_each_member's_sign": {"agree": 9, "disagree": 0}, "on_each_pair's_order": {"agree": 24, "disagree": 2, "too_close_to_tell": 10}, "mean_difference": 25.0, "mean_absolute_difference_as_percent_of_the_mean_size": 11.5, "mean_absolute_difference_in_changes_between_members_as_percent_of_their_mean_size": 33.6}, "optB88-vdW against rev-vdW-DF2": {"on_each_member's_sign": {"agree": 9, "disagree": 0}, "on_each_pair's_order": {"agree": 25, "disagree": 0, "too_close_to_tell": 11}, "mean_difference": -5.56, "mean_absolute_difference_as_percent_of_the_mean_size": 6.0, "mean_absolute_difference_in_changes_between_members_as_percent_of_their_mean_size": 28.9}, "RPBE against rev-vdW-DF2": {"on_each_member's_sign": {"agree": 7, "disagree": 0}, "on_each_pair's_order": {"agree": 10, "disagree": 0, "too_close_to_tell": 11}, "mean_difference": -46.4, "mean_absolute_difference_as_percent_of_the_mean_size": 9.3, "mean_absolute_difference_in_changes_between_members_as_percent_of_their_mean_size": 49.2}}}, {"quantity": "the width of the film's window of self-limited growth up to 400 °C, in K (25 for each temperature in it)", "methods_and_checks": ["Our own mean-field simulations of thermal ALD on one face of the film, every 25 °C from 50 to 650 °C, with rate constants from plane-wave DFT: rev-vdW-DF2's structures and vibrations, and each functional's single points. Doses are 10 Pa of the precursor for 2 s and 100 Pa of each co-reactant for 10 s. optB88-vdW is close kin to rev-vdW-DF2, and RPBE has no dispersion, which can give a molecule a false barrier to landing. The model has only the film's own surface and buries free carbon only where a quantity says so, so it can miss the decomposition that ends a real window. It assumes that by-products never return, so that an uphill cycle can run, that a dose of Si or B limits itself, and that just one layer of a compound film can react in a cycle, and mixes freely. It also assumes that H and a co-reactant's own species don't crowd the precursor's, though in DFT's layers they do. Many windows rest on that, so a note gives rev-vdW-DF2's value with shared crowding where it differs. Each cycle has its own list of steps, whose choice can change a carbon-bearing precursor's growth hundreds of times, and decide whether there is any. A full layer can jam, since a step's products need their whole size in it, which can give a false lack of growth. Growth can be very sensitive to those sizes: making one residue 7% smaller cut one cycle's a hundredfold, and giving fragments that differ only in H their own sizes, in place of one, moved some onsets by over 200 K, in several functionals alike. Growth counts as the film's where it's near its composition, the precursor doesn't go on depositing with its residues, and no one foreign solid stays favoured, with over one atom a nm² of its foreign elements on the face, through all the doses (in unlimited growth, the precursor's) of the last cycle, or of most of the last ones where they swing. One usually is after some dose, so a real film may be impure. Growth doesn't count as self-limited where a longer dose of the precursor, or of a co-reactant with Al or Zn, was found to raise the deposit steeply, to several layers. All four functionals put every checked deposition from a halide, a carbonyl or RuO4 too far uphill, by about half of its enthalpy's mean size, so a lack of growth, or etching, may be false even where they agree. This model missed our pass mark against published processes (70% of each outcome right, and temperatures within 50 K, better than guessing their median and 75% in order). So did an earlier version, whose cases guided its changes. It ran at its own doses, on flat faces, and is fitted to no case, but wasn't built blind to any. Growth counted, self-limited or not, at any temperature that the paper tried, unless one foreign solid stayed favoured. The figures are rev-vdW-DF2's. Its new cases are too few for a pass. Of 6 processes that grew the metal, it grew it in 3, but all of those are just old cases with one more dose. In 6 that grew an oxide or a nitride, it grew no metal, but nothing else either. For 7 precursors, its temperatures of decomposition were a mean 219 K from the published ones (42% of the absolute temperature; +162 K with its sign), or 120 K (23%; +40 K) if their carbon can become graphite, against 85 K for guessing their median. Many of the published ones are only upper bounds, and one is disputed. On the old cases, which are no test of the changes, it grew the metal in 19 of the 24 that did (RPBE in 4, and rev-vdW-DF2 in 2 if every adsorbate crowds every other), and wrongly in 3 of the 11 that didn't. It was off by 78 K (16%; +58 K) in 18 lowest reported temperatures of growth, against 47 K for guessing, and by 267 K (50%; +255 K) in 8 of decomposition, or 126 K (24%; +37 K) with graphite, against 86 K. Temperatures outside 50 to 650 °C count as those ends, and without graphite 9 of the 15 precursors didn't decompose below 650 °C. Most of the processes that grew the metal burn the ligands of Ru, Rh or Ir, and none confirms the model's growth from a chloride, or of a silicide or an aluminide. The model also missed our pass mark on published processes for Co, Cu, Ni, Pt, W and four nitrides, with no silicide or aluminide among them. They were listed beforehand, but the model was then changed after runs on closely related cycles, and a few weren't calculated. In rev-vdW-DF2 it grew the metal in 13 of 15 that did (7 if every adsorbate crowds every other, and 4 in RPBE), though two of those were only a Cu precursor's own decomposition. The count stayed at 13 until more of nitrogen's steps were added, which made it 14, but that came after these results had been seen, so the gain is no test. It grew the metal in just 2 of 12 more that had been set aside as poorer tests. It grew a conducting nitride in 2 of 10 that did, and only from 450 °C. Of 28 that gave an oxide, another nitride or nothing, it wrongly grew the conductor in 11 (4 with that crowding), and nothing in 14. With O₂ or O₃ as the only co-reactant, all 12 processes of Co, Cu, Ni and W really gave oxides, but it gave the metal in 7. It was off by a mean 122 K (23% of the absolute temperature; +89 K with its sign) in 11 lowest reported temperatures of growth, most of all on the nitrides, against 79 K for guessing their median. In 11 temperatures of decomposition, many only bounds and none on Cu or Ni, it was off by 264 K (51%; +264 K), or 135 K (26%; +84 K) with graphite, against 66 K. Those figures count as 650 °C the 2 that didn't grow below that, and the 7 that didn't decompose (1 with graphite)."], "members": [{"member": "(CH3)2NNH2", "rev-vdW-DF2": 0.0, "r²SCAN+rVV10": 0.0, "optB88-vdW": 0.0, "RPBE": 0.0}, {"member": "(CH3)3CNH2", "rev-vdW-DF2": 0.0, "r²SCAN+rVV10": 0.0, "optB88-vdW": 0.0, "RPBE": 0.0}, {"member": "Al(CH3)3", "rev-vdW-DF2": 0.0, "r²SCAN+rVV10": 0.0, "optB88-vdW": 0.0, "RPBE": 0.0}, {"member": "AlH3(N(CH3)3)", "note": "No calculated solid limits how fast AlHF2 can leave, so that volatility is assumed. AlF or AlF3 leaves as fast as its vapour pressure in the model allows at 275 to 450 °C in rev-vdW-DF2; 425 to 650 °C in r²SCAN+rVV10; 250 to 375 and 425 to 525 °C in optB88-vdW; 175 to 225 °C in RPBE. That rate is an upper bound, and the pressure can be several powers of ten off, so any etching, onset or end of growth there is unsure. At 50 to 75 and 275 to 300 °C in rev-vdW-DF2; 275 °C in optB88-vdW; 200 °C in RPBE the cycles don't settle, but swing, and their mean is given. Such swings need the model's uniform layer, and may not be real.", "rev-vdW-DF2": 0.0, "r²SCAN+rVV10": 0.0, "optB88-vdW": 0.0, "RPBE": 0.0}, {"member": "B2H6", "note": "With shared crowding, 0 K. At 325 °C rev-vdW-DF2 favours solid MoF3 after MoF6, by 0.06 eV an atom; and B after B2H6, by 2.30 eV an atom. The model keeps such atoms on top, for another dose to remove, so a real film may be less pure, or that solid. MoF4 or MoF5 leaves as fast as its vapour pressure in the model allows at 50 to 75 and 200 °C in r²SCAN+rVV10. That rate is an upper bound, and the pressure can be several powers of ten off, so any etching, onset or end of growth there is unsure. ", "rev-vdW-DF2": 175.0, "r²SCAN+rVV10": 150.0, "optB88-vdW": 225.0, "RPBE": 175.0}, {"member": "CH3CH(CH3)OH", "rev-vdW-DF2": 0.0, "r²SCAN+rVV10": 0.0, "optB88-vdW": 0.0, "RPBE": 0.0}, {"member": "CH3CH2I and then H2", "note": "With shared crowding, 150 K. At 325 °C rev-vdW-DF2 favours solid MoF3 after MoF6, by 0.07 eV an atom; and MoF3 after CH3CH2I, by 0.05 eV an atom. The model keeps such atoms on top, for another dose to remove, so a real film may be less pure, or that solid.", "rev-vdW-DF2": 175.0, "r²SCAN+rVV10": 125.0, "optB88-vdW": 150.0, "RPBE": 200.0}, {"member": "CH3CH2OH", "rev-vdW-DF2": 0.0, "r²SCAN+rVV10": 0.0, "optB88-vdW": 0.0, "RPBE": 0.0}, {"member": "CH3OH", "rev-vdW-DF2": 0.0, "r²SCAN+rVV10": 0.0, "optB88-vdW": 0.0, "RPBE": 0.0}, {"member": "H2", "note": "With shared crowding, 150 K. At 325 °C rev-vdW-DF2 favours solid MoF3 after MoF6, by 0.07 eV an atom. The model keeps such atoms on top, for another dose to remove, so a real film may be less pure, or that solid.", "rev-vdW-DF2": 175.0, "r²SCAN+rVV10": 125.0, "optB88-vdW": 150.0, "RPBE": 200.0}, {"member": "H2O", "note": "Near or below the simulated amounts of O*, DFT's layers rebuild the face or react, so their saturation is unsure, and a real face may go on reacting.", "rev-vdW-DF2": 0.0, "r²SCAN+rVV10": 0.0, "optB88-vdW": 0.0, "RPBE": 0.0}, {"member": "HCHO", "note": "Near or below the simulated amounts of O*, DFT's layers rebuild the face or react, so their saturation is unsure, and a real face may go on reacting.", "rev-vdW-DF2": 0.0, "r²SCAN+rVV10": 0.0, "optB88-vdW": 0.0, "RPBE": 0.0}, {"member": "HCOOH", "note": "Near or below the simulated amounts of O*, DFT's layers rebuild the face or react, so their saturation is unsure, and a real face may go on reacting.", "rev-vdW-DF2": 0.0, "r²SCAN+rVV10": 0.0, "optB88-vdW": 0.0, "RPBE": 0.0}, {"member": "HI and then H2", "note": "With shared crowding, 0 K. At 325 °C rev-vdW-DF2 favours solid MoF3 after MoF6, by 0.07 eV an atom. The model keeps such atoms on top, for another dose to remove, so a real film may be less pure, or that solid.", "rev-vdW-DF2": 175.0, "r²SCAN+rVV10": 125.0, "optB88-vdW": 150.0, "RPBE": 200.0}, {"member": "N2H4", "note": "Up to 400 °C the film is etched as MoF4 in only some functionals (325 to 400 °C in RPBE), so that may be their error. Near or below the simulated amounts of NH* and N*, DFT's layers rebuild the face or react, so their saturation is unsure, and a real face may go on reacting.", "rev-vdW-DF2": 0.0, "r²SCAN+rVV10": 0.0, "optB88-vdW": 0.0, "RPBE": 0.0}, {"member": "NH3", "note": "Up to 400 °C the film is etched as MoF4 in only some functionals (350 to 400 °C in RPBE), so that may be their error.", "rev-vdW-DF2": 0.0, "r²SCAN+rVV10": 0.0, "optB88-vdW": 0.0, "RPBE": 0.0}, {"member": "NH3 and then H2", "note": "With shared crowding, 150 K.", "rev-vdW-DF2": 0.0, "r²SCAN+rVV10": 0.0, "optB88-vdW": 0.0, "RPBE": 200.0}, {"member": "Si2H6", "note": "With shared crowding, 0 K. At 250 °C rev-vdW-DF2 favours solid MoSi2 after Si2H6, by 0.51 eV an atom. The model keeps such atoms on top, for another dose to remove, so a real film may be less pure, or that solid. MoF5 leaves as fast as its vapour pressure in the model allows at 50 to 75 °C in r²SCAN+rVV10. That rate is an upper bound, and the pressure can be several powers of ten off, so any etching, onset or end of growth there is unsure. ", "rev-vdW-DF2": 350.0, "r²SCAN+rVV10": 300.0, "optB88-vdW": 375.0, "RPBE": 375.0}, {"member": "SiH(CH3)3", "note": "MoF5 leaves as fast as its vapour pressure in the model allows at 50 °C in r²SCAN+rVV10. That rate is an upper bound, and the pressure can be several powers of ten off, so any etching, onset or end of growth there is unsure.", "rev-vdW-DF2": 0.0, "r²SCAN+rVV10": 0.0, "optB88-vdW": 0.0, "RPBE": 0.0}, {"member": "SiH4", "note": "With shared crowding, 0 K. At 250 °C rev-vdW-DF2 favours solid Si after SiH4, by 2.54 eV an atom. The model keeps such atoms on top, for another dose to remove, so a real film may be less pure, or that solid. MoF5 leaves as fast as its vapour pressure in the model allows at 50 to 75 °C in r²SCAN+rVV10. That rate is an upper bound, and the pressure can be several powers of ten off, so any etching, onset or end of growth there is unsure. At 50 °C in RPBE the cycles don't settle, but swing, and their mean is given. Such swings need the model's uniform layer, and may not be real.", "rev-vdW-DF2": 350.0, "r²SCAN+rVV10": 300.0, "optB88-vdW": 350.0, "RPBE": 350.0}, {"member": "Zn(C2H5)2", "note": "Zn leaves as fast as its vapour pressure in the model allows at 200 °C in r²SCAN+rVV10. That rate is an upper bound, and the pressure can be several powers of ten off, so any etching, onset or end of growth there is unsure.", "rev-vdW-DF2": 0.0, "r²SCAN+rVV10": 0.0, "optB88-vdW": 0.0, "RPBE": 0.0}, {"member": "chd", "rev-vdW-DF2": 0.0, "r²SCAN+rVV10": 0.0, "optB88-vdW": 0.0, "RPBE": 0.0}], "agreement": {"margin": 25.0, "all methods but RPBE": {"on_each_member's_sign": {"agree": 6, "disagree": 0, "too_close_to_tell": 16}, "on_each_pair's_order": {"agree": 104, "disagree": 0, "too_close_to_tell": 127}}, "all methods": {"on_each_member's_sign": {"agree": 6, "disagree": 0, "too_close_to_tell": 16}, "on_each_pair's_order": {"agree": 100, "disagree": 0, "too_close_to_tell": 131}}, "r²SCAN+rVV10 against rev-vdW-DF2": {"on_each_member's_sign": {"agree": 6, "disagree": 0, "too_close_to_tell": 16}, "on_each_pair's_order": {"agree": 104, "disagree": 0, "too_close_to_tell": 127}, "mean_difference": -12.5, "mean_absolute_difference_as_percent_of_the_mean_size": 19.6, "mean_absolute_difference_in_changes_between_members_as_percent_of_their_mean_size": 19.0}, "optB88-vdW against rev-vdW-DF2": {"on_each_member's_sign": {"agree": 6, "disagree": 0, "too_close_to_tell": 16}, "on_each_pair's_order": {"agree": 104, "disagree": 0, "too_close_to_tell": 127}, "mean_difference": 0.0, "mean_absolute_difference_as_percent_of_the_mean_size": 10.7, "mean_absolute_difference_in_changes_between_members_as_percent_of_their_mean_size": 12.4}, "RPBE against rev-vdW-DF2": {"on_each_member's_sign": {"agree": 6, "disagree": 0, "too_close_to_tell": 16}, "on_each_pair's_order": {"agree": 100, "disagree": 0, "too_close_to_tell": 131}, "mean_difference": 13.6, "mean_absolute_difference_as_percent_of_the_mean_size": 21.4, "mean_absolute_difference_in_changes_between_members_as_percent_of_their_mean_size": 24.4}}}]}